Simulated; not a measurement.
{"formula": "Cu3GaAl2Se6", "space_group": "C2", "property": "spontaneous polarisation and its reversal", "method": {"name": "r²SCAN, by the Berry phase along a path from a relaxed non-polar structure, at 0 K", "program": "The DFT code, with our own scripts for that structure, the path, the branch and the barrier", "known_error": "The error of these figures isn't known, since our tests against measurement counted no such run."}, "notes": ["Of six far references that were found, DFT was given only the two that a learned potential, PET-OMat, chose after relaxing each itself. No value here is the potential's.", "References were sought only in the crystal's primitive cell. An antipolar order that needs a larger cell wasn't tried, and could lie far lower, even below the crystal.", "The search can miss a real ferroelectric, as in our tests it did NaNO₂, which reverses by turning its groups.", "The remaining notes are on the crystal's structure and ground state.", "r²SCAN puts Cu's and Ag's filled d levels too high, so such a compound's gap is typically 0.6 to 1.1 eV too narrow, and can close."], "caution": "Some of these results are doubtful; see the notes after them.", "values": {"spontaneous_polarisation_μC_per_cm2": null, "switching_barrier_upper_bound_meV_per_atom": null, "polar_well_depth_upper_bound_meV_per_atom": null, "ideal_switching_field_upper_bound_MV_per_cm": null}, "structure": {"cell": {"a": 7.919, "b": 11.061, "c": 12.521, "beta": 108.43}, "sites": [["Cu", "2a", 0, 0, 0], ["Cu", "2b", 0, 0.2517, 0.5], ["Cu", "4c", 0.1665, 0.5008, 0.3336], ["Cu", "4c", 0.1666, 0.75, 0.8328], ["Ga", "4c", 0.1668, 0.2505, 0.8337], ["Al", "2a", 0, 0.5005, 0], ["Al", "2b", 0, 0.7507, 0.5], ["Al", "4c", 0.1669, 1.0006, 0.3334], ["Se", "4c", 0.0822, 0.6245, 0.1665], ["Se", "4c", 0.0814, 0.8758, 0.6656], ["Se", "4c", 0.0834, 0.3765, 0.6662], ["Se", "4c", 0.0845, 0.1244, 0.1669], ["Se", "4c", 0.25, 0.3762, 0.0013], ["Se", "4c", 0.2495, 0.626, 0.5011]], "relaxed_in": "r²SCAN", "starting_structure": "a guess, made by putting other elements into another crystal's structure, and relaxing or resizing it with learned potentials"}, "ground_state": {"method": "r²SCAN", "program": "dft", "energy_above_hull_meV_per_atom": 1, "magnetic_order": "none"}, "notes_on_the_results": {"notes": ["This run failed a check, so its figures are only in these notes, as calculated, and aren't given as values. The route that was found is so long and so high that it says little of the crystal's own polarisation.", "The polarisation came out under 0.3 μC/cm². The polarisation is the change from the reference, a non-polar structure halfway to the reversed crystal, on the one branch that the Berry phase follows over 11 points of a path from there to the crystal, which are interpolated and not relaxed. It is the charge that this route carries, and one that moves other atoms, or turns whole molecules, can give another size or the opposite sign.", "Relaxed with its symmetry held, the reference has space group P-1, and came out 218 meV per atom above the crystal.", "With its own axes and origin, it has a = 7.081 Å, b = 7.17 Å, c = 11.811 Å, alpha = 98.09°, beta = 96.2° and gamma = 114.25°, with Cu at 1a (0, 0, 0), Cu at 1d (0.5, 0, 0), Cu at 2i (0.0379, 0.5476, 0.2372), Cu at 2i (0.4365, 0.4178, 0.6488), Ga at 2i (0.0827, 0.1144, 0.3963), Al at 1c (0, 0.5, 0), Al at 1e (0.5, 0.5, 0), Al at 2i (0.4668, 0.9275, 0.749), Se at 2i (0.0567, 0.2537, 0.5938), Se at 2i (0.102, 0.8123, 0.7643), Se at 2i (0.1344, 0.3115, 0.893), Se at 2i (0.366, 0.1876, 0.1013), Se at 2i (0.3941, 0.6923, 0.2013) and Se at 2i (0.4637, 0.2527, 0.4175).", "Barrier to reversal: at most 637 meV per atom, at 42% of the way from the crystal to the reference. The points between the two are interpolated and not relaxed, so the hump may be far smaller or absent on a better path, and another route could be easier. Without the hump, the barrier would be the reference's own height.", "No switching field is given, since the polarisation is under 1 μC/cm².", "The path has a gap at every point that was calculated, and the reference's is 0.75 eV.", "The search found only far references, which take a large shear, or a shift of over 1.2 Å for some atom or 0.56 Å as a root mean square. A real crystal may well not switch by so long a route.", "A path with a barrier of over 300 meV per atom doesn't show that a field could reverse the crystal."]}, "run_times": {"this_property": ["The learned potential PET-OMat, screening of polarisation-switching paths (24 atoms, 6 paths): 67 s on 4 vCPUs (AMD EPYC).", "r²SCAN relaxation, 3 runs (24 atoms): from 57 s (48 k-points, 6 steps) to 88 s (24 k-points, 17 steps) on 16 vCPUs (Intel Xeon), summing to 3.7 min.", "r²SCAN single point, 2 runs (24 atoms, 90 k-points): 38 to 45 s each on 16 vCPUs.", "r²SCAN single point with band energies, 2 runs (24 atoms, 48 k-points): 46 s (bands at 14 k-points) and 2.2 min (bands at 145 k-points) on 16 vCPUs (Intel Xeon).", "r²SCAN single point with Berry-phase polarisation, 11 runs (24 atoms, 48 k-points): 19 to 95 s each on 16 vCPUs, summing to 7.1 min.", "Together these used 4.1 vCPU-hours."]}}